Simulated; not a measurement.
{"material": "Pm-3m ZrIr₃(110) on I-42d CuAlS₂(101)", "family": "metals on semiconductors and insulators", "design": {"substrate": "CuAlS2", "film": "ZrIr3", "fit": 1}, "method": "One abrupt interface between two stoichiometric slabs in vacuum, at 0 K, with the film strained to the substrate. Indices are on the axes of each space group's standard setting. Each crystal was relaxed beforehand in r²SCAN+rVV10 in VASP. The learned potential PET-MAD ranked its faces and endings, and with D3 chose the arrangement, and but for magnetic metals and some other magnets set the film's thinning and inner displacements and each slab's far face, which DFT holds as they are. r²SCAN+rVV10 in our DFT code (PAW, 480 eV, dipole correction) relaxed up to 6 Å on each side of the interface, and the same atoms of each slab alone, for up to three pairs of endings. The values are those of the pair with the highest work of separation less the cost of its two cuts, which is the potential's less what the bare slabs gain in DFT. Band edges are those of the unstrained bulk crystals in HSE06, plus any spin–orbit shift from r²SCAN in VASP, lined up by the atoms' potentials in each slab's middle, and followed to the interface along any field there.", "check_against_measurements": {"summary": "The barriers were compared with published measurements on 249 pairs, whatever face was measured and with a pair's two barriers related by its measured gap, and were 0.45 eV off for electrons and 0.53 for holes (root mean square), with the largest misses on wide gaps. Their differences between two substrates under one metal beat predicting none, though for electrons only narrowly without the gaps of over 5 eV, but those between two metals on one substrate didn't: they were 0.44 eV off against 0.38, though 70% of those measured at 0.2 eV or more had the right sign. The works were compared with those of 62 pairs, mostly from liquid drops on ceramics or glass and then raised by 28% (the median by which the solid metals' calculated surface energies exceed their liquids' measured surface tensions), and were 0.76 J/m² too high on average, most of all on nitrides, SiC and diamond, and their differences were worse than predicting none (1.04 against 0.54 J/m²). The dipole is unchecked. Where two metals' barriers were calculated to differ by 0.65 eV or more, the measured difference was typically a third of that, so a ranking of metals is the calculation's, and may not hold in real contacts. The 25 electron barriers that were calculated at 0.6 eV or less, with 1.5 eV or more for holes, were 0.5 eV too low on average. About a fifth of the library was added after this comparison: most of its magnets, ordered alloys and semimetals, every crystal of over 24 atoms, and those with Pr, Nd or a noble gas. Eleven electron barriers with those metals, seven of them Cr's, were then 0.77 eV off, or 0.43 without Cr on BN, which was 2.2 eV too low. Three more were stopped unfinished.", "properties": {"electron barrier": {"bar": "missed, with an error in a change of substrate of 0.63 eV, against a bar of 0.40 and 1.31 for predicting no change", "least_change_taken_as_resolved": "0.65 eV"}, "hole barrier": {"bar": "missed, with an error in a change of substrate of 0.80 eV, against a bar of 0.40 and 1.71 for predicting no change", "least_change_taken_as_resolved": "0.8 eV"}}, "failed": {"a barrier's change between two metals on one substrate": "an error of 0.44 eV, against a bar of 0.40 and 0.38 for predicting no change", "work of separation": "an error in a change of 1.04 J/m², against a bar of 0.45 and 0.54 for predicting no change"}}, "known_limit": "Against measurements of liquid metals on crystals with a gap, this method's works of separation did worse than predicting no change. They are those of ideal, clean faces, and can be many times the measured ones, above all on diamond, SiC and nitrides. Our DFT code often warns that a k-mesh, which is shifted off Γ, lacks the crystal's symmetry. For 107 bulk crystals with that warning, the HSE06 gaps were within 0.1 eV of VASP's. Its effect on the slabs is untested.", "warnings": ["Nothing tests how far the two crystals would react in time, or whether this interface could be grown. Other faces, endings or oxygen contents can give very different values."], "caution": "Some of these results are doubtful; see the notes after them.", "substrate": {"formula": "CuAlS2", "space_group": "I-42d", "lattice_lengths_A": [5.277, 5.277, 10.446], "face": "(101)", "cells_in_the_ending": 1, "outer_planes_before_relaxing": "S, Al at 0.6 Å, S at 1.1 Å, Al at 1.7 Å", "on_the_relaxed_bare_face": "each element's outermost atom lies at a depth of 0.0 Å for S, 1.2 Å for Al and 2.8 Å for Cu", "hse06_gap_eV": 3.14, "r2scan_rvv10_gap_without_spin_orbit_coupling_eV": 2.24, "spin_orbit_coupling_included": true, "bare_ionisation_energy_eV": 6.51, "bare_electron_affinity_eV": 3.37}, "film": {"formula": "ZrIr3", "space_group": "Pm-3m", "lattice_lengths_A": [3.943, 3.943, 3.943], "face": "(110)", "cells_in_the_ending": 1, "outer_planes_before_relaxing": "Ir₂, ZrIr at 1.4 Å, Ir₂ at 2.8 Å", "on_the_relaxed_bare_face": "each element's outermost atom lies at a depth of 0.0 Å for Ir and 1.2 Å for Zr", "note": "The lattice lengths are the unstrained crystal's, and the bare levels the strained film's.", "bare_work_function_eV": 4.69}, "fit": "4 cells of ZrIr₃(110) on 3 of CuAlS₂(101), with [1-1-2] along [1-3-1], in 92.6 Å² and 176 atoms; the film is strained by +5.0% and +0.4% in the plane and −0.8% along its normal", "values": {"electron_barrier_eV": 2.01, "hole_barrier_eV": 1.13, "work_of_separation_J_per_m2": 2.53, "shortest_distance_across_A": 2.21, "interface_dipole_eV": -0.69}, "standard_errors": {}, "definitions": {"electron_barrier_eV": "The substrate's conduction edge less the Fermi level.", "hole_barrier_eV": "The Fermi level less the substrate's valence edge.", "work_of_separation_J_per_m2": "The energy to part the interface into two relaxed slabs, with the film still strained.", "shortest_distance_across_A": "The shortest distance between an atom of the substrate and one of the film.", "interface_dipole_eV": "How far joining raises the film's levels against the substrate's, from where a common vacuum level puts them."}, "search": ["the learned potential PET-MAD, with D3's dispersion, relaxed 32 placings of 4 pairs of endings, and has a work of separation of 2.54 J/m² for this one", "CuAlS₂ ends, before relaxing and in one cell of its face, in S, Al at 0.6 Å, S at 1.1 Å, Al at 1.7 Å", "ZrIr₃ ends, before relaxing and in one cell of its face, in Ir₂, ZrIr at 1.4 Å, Ir₂ at 2.8 Å"], "other_endings": ["in the same DFT with CuAlS₂ ending in Cu, S at 0.6 Å, Cu at 1.2 Å, S at 1.8 Å, which ranks 0.36 J/m² behind: electron barrier 1.73 eV, hole barrier 1.41 eV, dipole −0.15 eV and work of separation 2.17 J/m², with a bare ionisation energy of 6.24 eV for CuAlS₂ and Ir–S nearest across (its joined cell's furthest atom, of Cu, moved 1.24 Å; less sure, for a rearranged joined cell)", "in the same DFT with ZrIr₃ ending in ZrIr, Ir₂ at 1.4 Å, ZrIr at 2.8 Å, which ranks 0.48 J/m² behind: electron barrier 1.92 eV, hole barrier 1.22 eV, dipole −1.34 eV and work of separation 2.06 J/m², with a bare work function of 3.95 eV for ZrIr₃ and Ir–S nearest across (its joined cell's furthest atom, of Al, moved 1.25 Å; less sure, for a rearranged joined cell)"], "bonding": "shortest distance across 2.21 Å (Ir–S, the film's atom first); contacts within 1.17 times their covalent radii and 0.7 Å of both atoms' shortest: Ir–S 9.7 per nm² at 2.21–2.49 Å, Ir–Al 14.0 per nm² at 2.45–2.84 Å, Zr–S 2.2 per nm² at 2.61–2.71 Å", "structure": {"cell_A": [[7.916, 5.852, 0.0], [-7.916, 5.852, 0.0], [0.0, 0.0, 44.8]], "symbols": "Cu S Cu S Al S Al S Cu S Cu S Al S Al S Cu S Cu S Al S Al S Cu S Cu S Al S Al S Cu S Cu S Al S Al S Cu S Cu S Al S Al S Cu S Cu S Al S Al S Cu S Cu S Al S Al S Cu S Cu S Al S Al S Cu S Cu S Al S Al S Cu S Cu S Al S Al S Cu S Cu S Al S Al S Zr Ir Ir Ir Zr Ir Ir Ir Zr Ir Ir Ir Zr Ir Ir Ir Zr Ir Ir Ir Zr Ir Ir Ir Zr Ir Ir Ir Zr Ir Ir Ir Zr Ir Ir Ir Zr Ir Ir Ir Zr Ir Ir Ir Zr Ir Ir Ir Zr Ir Ir Ir Zr Ir Ir Ir Zr Ir Ir Ir Zr Ir Ir Ir Zr Ir Ir Ir Zr Ir Ir Ir Zr Ir Ir Ir Zr Ir Ir Ir", "substrate_atoms": 96, "positions_from_the_learned_potential_A": [[2.54, 8.54, 7.37], [0.99, 9.83, 6.76], [-5.6, 5.25, 8.0], [-1.21, 7.38, 8.3], [0.09, 9.24, 8.7], [-3.89, 5.11, 9.42], [2.63, 6.91, 10.0], [1.31, 8.65, 10.56], [-5.28, 4.57, 11.16], [-1.35, 6.33, 11.76], [-0.0, 8.09, 12.35], [-3.96, 4.01, 12.97], [-0.0, 11.61, 13.52], [1.35, 7.52, 14.11], [2.64, 9.28, 14.7], [-6.6, 5.17, 15.26], [-0.0, 6.94, 15.88], [3.92, 8.71, 16.47], [-0.0, 10.47, 17.06], [1.32, 6.39, 17.68], [2.64, 8.13, 18.23], [1.35, 9.89, 18.82], [-5.3, 5.83, 19.39], [-1.28, 7.54, 19.98], [0.07, 9.27, 20.65], [-3.99, 5.31, 21.11], [2.62, 7.02, 21.73], [1.42, 8.82, 22.51], [-5.34, 4.83, 22.91], [-0.86, 6.68, 23.54], [1.83, 8.2, 24.71], [-3.49, 5.16, 24.18], [-2.74, 8.54, 7.37], [3.62, 3.98, 6.76], [4.95, 5.25, 8.0], [1.43, 1.53, 8.3], [2.72, 3.39, 8.7], [6.67, 5.11, 9.42], [-2.65, 6.91, 10.0], [-3.97, 8.65, 10.56], [5.28, 4.57, 11.16], [-6.63, 6.33, 11.76], [2.64, 2.23, 12.35], [-1.32, 9.86, 12.97], [2.64, 5.75, 13.52], [-3.92, 7.52, 14.11], [-2.64, 9.28, 14.7], [3.96, 5.17, 15.26], [-5.28, 6.94, 15.88], [-1.35, 8.71, 16.47], [2.64, 4.61, 17.06], [-3.96, 6.39, 17.68], [-2.64, 8.13, 18.23], [3.99, 4.04, 18.82], [5.28, 5.81, 19.39], [1.26, 1.68, 19.99], [2.55, 3.49, 20.51], [6.59, 5.2, 21.13], [-2.46, 6.95, 21.92], [-3.97, 8.64, 22.16], [5.08, 4.67, 22.71], [-6.82, 6.48, 23.58], [2.82, 2.09, 24.04], [-1.98, 9.88, 24.64], [-0.1, 2.68, 7.37], [-1.65, 3.98, 6.76], [-0.33, 5.25, 8.0], [4.07, 7.38, 8.3], [-2.55, 3.39, 8.7], [1.39, 5.11, 9.42], [-0.01, 1.06, 10.0], [-1.33, 2.8, 10.56], [-0.0, 4.57, 11.16], [3.92, 6.33, 11.76], [-2.64, 2.23, 12.35], [1.32, 4.01, 12.97], [-2.64, 5.75, 13.52], [-1.28, 1.66, 14.11], [-0.0, 3.42, 14.7], [-1.32, 5.17, 15.26], [5.28, 6.94, 15.88], [1.28, 2.85, 16.47], [-2.64, 4.61, 17.06], [6.6, 6.39, 17.68], [-0.0, 2.28, 18.23], [-1.28, 4.04, 18.82], [0.03, 5.79, 19.44], [3.98, 7.57, 19.96], [-2.63, 3.51, 20.64], [1.29, 5.23, 21.21], [-0.15, 1.22, 21.75], [-1.37, 3.01, 22.47], [-0.0, 4.69, 23.12], [4.15, 6.6, 23.38], [-2.12, 2.24, 24.57], [1.83, 4.15, 24.44], [5.84, 5.13, 38.04], [-2.07, 8.05, 37.97], [3.86, 6.57, 36.83], [3.86, 3.68, 36.83], [-2.07, 8.05, 35.36], [5.84, 5.13, 35.41], [3.86, 3.68, 34.02], [3.86, 6.58, 34.02], [5.84, 5.13, 32.63], [-2.07, 8.05, 32.63], [3.86, 6.59, 31.24], [3.86, 3.67, 31.24], [-2.07, 8.05, 29.86], [5.84, 5.13, 29.86], [3.86, 3.68, 28.5], [3.85, 6.57, 28.48], [5.83, 5.21, 27.08], [-2.08, 8.04, 27.13], [3.79, 6.73, 25.73], [3.92, 3.58, 25.83], [-6.03, 5.13, 38.04], [1.89, 8.05, 37.97], [-0.09, 0.72, 36.83], [-0.09, 9.53, 36.83], [1.88, 8.05, 35.36], [-6.03, 5.13, 35.41], [-0.09, 9.53, 34.02], [-0.09, 0.73, 34.02], [-6.03, 5.13, 32.63], [1.88, 8.05, 32.63], [-0.09, 0.74, 31.24], [-0.09, 9.52, 31.24], [1.89, 8.06, 29.89], [-6.03, 5.13, 29.86], [-0.1, 9.55, 28.51], [-0.11, 0.72, 28.47], [-6.04, 5.14, 27.1], [1.87, 8.06, 27.16], [-0.04, 0.81, 25.71], [-0.1, 9.46, 25.85], [1.89, 5.13, 38.04], [1.89, 2.19, 37.97], [-0.09, 6.57, 36.83], [-0.09, 3.68, 36.83], [1.88, 2.2, 35.36], [1.89, 5.13, 35.41], [-0.09, 3.68, 34.02], [-0.09, 6.58, 34.02], [1.88, 5.13, 32.63], [1.88, 2.2, 32.63], [-0.09, 6.59, 31.24], [-0.09, 3.67, 31.24], [1.88, 2.2, 29.85], [1.89, 5.12, 29.85], [-0.09, 3.67, 28.48], [-0.08, 6.56, 28.49], [1.86, 5.16, 27.06], [1.89, 2.18, 27.09], [-0.14, 6.74, 25.74], [-0.04, 3.58, 25.73], [-2.07, 5.13, 38.04], [-2.07, 2.19, 37.97], [-4.05, 6.57, 36.83], [-4.05, 3.68, 36.83], [-2.07, 2.2, 35.36], [-2.07, 5.13, 35.41], [-4.05, 3.68, 34.02], [-4.05, 6.58, 34.02], [-2.07, 5.13, 32.63], [-2.07, 2.2, 32.63], [-4.05, 6.59, 31.24], [-4.05, 3.67, 31.24], [-2.08, 2.2, 29.86], [-2.07, 5.12, 29.85], [-4.04, 3.68, 28.48], [-4.05, 6.56, 28.51], [-2.0, 5.11, 27.1], [-2.05, 2.2, 27.06], [-4.0, 6.62, 25.83], [-4.06, 3.61, 25.74]], "relaxed_positions_A": [[2.54, 8.54, 7.37], [0.99, 9.83, 6.76], [-5.6, 5.25, 8.0], [-1.21, 7.38, 8.3], [0.09, 9.24, 8.7], [-3.89, 5.11, 9.42], [2.63, 6.91, 10.0], [1.31, 8.65, 10.56], [-5.28, 4.57, 11.16], [-1.35, 6.33, 11.76], [0.0, 8.09, 12.35], [-3.96, 4.01, 12.97], [0.0, 11.61, 13.52], [1.35, 7.52, 14.11], [2.64, 9.28, 14.7], [-6.6, 5.17, 15.26], [0.0, 6.94, 15.88], [3.92, 8.71, 16.47], [0.0, 10.47, 17.06], [1.32, 6.39, 17.68], [2.64, 8.13, 18.23], [1.35, 9.89, 18.82], [-5.3, 5.83, 19.38], [-1.26, 7.54, 19.97], [0.05, 9.31, 20.65], [-3.98, 5.35, 21.11], [2.61, 7.01, 21.72], [1.42, 8.82, 22.5], [-5.41, 4.88, 22.82], [-0.95, 6.62, 23.59], [1.82, 8.16, 24.71], [-3.7, 5.09, 24.31], [-2.74, 8.54, 7.37], [3.62, 3.98, 6.76], [4.95, 5.25, 8.0], [1.43, 1.53, 8.3], [2.72, 3.39, 8.7], [6.67, 5.11, 9.42], [-2.65, 6.91, 10.0], [-3.97, 8.65, 10.56], [5.28, 4.57, 11.16], [-6.63, 6.33, 11.76], [2.64, 2.23, 12.35], [-1.32, 9.86, 12.97], [2.64, 5.75, 13.52], [-3.92, 7.52, 14.11], [-2.64, 9.28, 14.7], [3.96, 5.17, 15.26], [-5.28, 6.94, 15.88], [-1.35, 8.71, 16.47], [2.64, 4.61, 17.06], [-3.96, 6.39, 17.68], [-2.64, 8.13, 18.23], [3.99, 4.04, 18.82], [5.28, 5.8, 19.4], [1.3, 1.72, 19.97], [2.62, 3.51, 20.6], [6.56, 5.21, 21.15], [-2.43, 7.01, 21.87], [-3.91, 8.69, 22.3], [5.13, 4.69, 22.84], [-6.81, 6.56, 23.49], [2.79, 2.1, 24.12], [-1.41, 10.59, 24.66], [-0.1, 2.68, 7.37], [-1.65, 3.98, 6.76], [-0.33, 5.25, 8.0], [4.07, 7.38, 8.3], [-2.55, 3.39, 8.7], [1.39, 5.11, 9.42], [-0.01, 1.06, 10.0], [-1.33, 2.8, 10.56], [-0.0, 4.57, 11.16], [3.92, 6.33, 11.76], [-2.64, 2.23, 12.35], [1.32, 4.01, 12.97], [-2.64, 5.75, 13.52], [-1.28, 1.66, 14.11], [0.0, 3.42, 14.7], [-1.32, 5.17, 15.26], [5.28, 6.94, 15.88], [1.28, 2.85, 16.47], [-2.64, 4.61, 17.06], [6.6, 6.39, 17.68], [0.0, 2.28, 18.23], [-1.28, 4.04, 18.82], [0.05, 5.77, 19.46], [3.97, 7.56, 19.96], [-2.68, 3.52, 20.58], [1.26, 5.2, 21.29], [-0.16, 1.26, 21.68], [-1.44, 2.99, 22.41], [-0.08, 4.62, 23.19], [4.13, 6.61, 23.42], [-2.09, 2.29, 24.55], [1.81, 4.21, 24.55], [5.84, 5.05, 38.04], [-2.08, 7.97, 37.98], [3.86, 6.49, 36.84], [3.86, 3.6, 36.84], [-2.08, 7.98, 35.36], [5.84, 5.05, 35.42], [3.86, 3.6, 34.02], [3.86, 6.5, 34.02], [5.84, 5.05, 32.63], [-2.08, 7.98, 32.63], [3.86, 6.51, 31.25], [3.86, 3.59, 31.25], [-2.08, 7.98, 29.87], [5.84, 5.06, 29.88], [3.86, 3.61, 28.51], [3.85, 6.46, 28.51], [5.8, 5.1, 27.14], [-2.08, 8.02, 27.12], [3.76, 6.61, 25.75], [3.85, 3.6, 25.83], [-6.03, 5.05, 38.04], [1.88, 7.97, 37.98], [-0.1, 0.64, 36.84], [-0.1, 9.45, 36.84], [1.88, 7.98, 35.36], [-6.03, 5.05, 35.42], [-0.1, 9.45, 34.02], [-0.1, 0.65, 34.02], [-6.03, 5.05, 32.63], [1.88, 7.98, 32.63], [-0.1, 0.66, 31.25], [-0.1, 9.44, 31.25], [1.89, 7.98, 29.91], [-6.04, 5.07, 29.87], [-0.09, 9.47, 28.52], [-0.1, 0.66, 28.46], [-6.04, 5.08, 27.14], [1.87, 7.95, 27.21], [-0.14, 0.69, 25.65], [-0.07, 9.34, 25.89], [1.88, 5.05, 38.04], [1.88, 2.12, 37.98], [-0.1, 6.49, 36.84], [-0.1, 3.6, 36.84], [1.88, 2.13, 35.36], [1.88, 5.05, 35.42], [-0.1, 3.6, 34.02], [-0.1, 6.5, 34.02], [1.88, 5.05, 32.63], [1.88, 2.13, 32.63], [-0.1, 6.51, 31.25], [-0.1, 3.59, 31.25], [1.88, 2.12, 29.86], [1.87, 5.04, 29.86], [-0.1, 3.57, 28.47], [-0.1, 6.48, 28.49], [1.86, 5.08, 27.12], [1.89, 2.08, 27.08], [-0.14, 6.69, 25.74], [-0.07, 3.46, 25.72], [-2.07, 5.05, 38.04], [-2.08, 2.12, 37.98], [-4.05, 6.49, 36.84], [-4.06, 3.6, 36.84], [-2.08, 2.13, 35.36], [-2.08, 5.05, 35.42], [-4.06, 3.6, 34.02], [-4.05, 6.5, 34.02], [-2.08, 5.05, 32.63], [-2.08, 2.13, 32.63], [-4.06, 6.51, 31.25], [-4.06, 3.59, 31.25], [-2.08, 2.12, 29.87], [-2.07, 5.06, 29.86], [-4.04, 3.62, 28.49], [-4.05, 6.49, 28.52], [-2.0, 5.01, 27.12], [-2.09, 2.1, 27.08], [-3.97, 6.67, 25.86], [-4.1, 3.46, 25.79]], "largest_force_eV_per_A": 0.062}, "notes_on_the_results": {"warnings": ["The joined cell has rearranged, moving an atom of Al in CuAlS₂ by 1.9 Å, and another search could end elsewhere.", "The crystals have begun to react or mix, and the values include that. These atoms have lost at least half of their shortest bonds to their own crystal, and are bonded to the other: 1 Al of CuAlS₂ (from S to Ir) and 2 S of CuAlS₂ (from Al to Ir)."]}, "run_times": ["structure search with the learned potential PET-MAD and D3 (176 atoms): 412 s on 16 vCPUs (AMD EPYC).", "r²SCAN+rVV10 potentials and edges of a bulk crystal in our DFT code (8 atoms): 6 s on 16 vCPUs (AMD EPYC).", "HSE06 band edges of a bulk crystal in our DFT code (8 atoms): 15 s on 16 vCPUs (AMD EPYC).", "r²SCAN+rVV10 relaxation of a slab in our DFT code, 7 runs (80 to 176 atoms): 98 to 1,265 s each on 16 vCPUs (Intel Xeon).", "r²SCAN+rVV10 single point of a slab in our DFT code, 3 runs (176 atoms): 259 to 494 s each on 60 vCPUs (Intel Xeon).", "r²SCAN+rVV10 single point of a slab in our DFT code, 4 runs (80 to 96 atoms): 117 to 234 s each on 16 vCPUs (Intel Xeon)."]}